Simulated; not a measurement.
{"property": "local vibrational modes of a defect", "host": "diamond", "formula": "C", "defect": "Mg on a site of C paired with an interstitial H", "symbol": "Mg_C–H_i", "charge": "+1", "space_group_of_the_host": "Fd-3m", "series": ["Local modes of an interstitial H paired with another defect, in diamond", "Local modes of Mg_C–H_i in diamond, by charge", "Local modes of Mg_C–H_i(+1) across hosts"], "method": "Every value is calculated by DFT, and not measured, in the plane-wave PAW program VASP 6.6.1, and is in the meta-GGA r²SCAN unless it's under another method's name. The cell has 96 sites, on the lattice of r²SCAN in our DFT code, with one mean-value k-point, a cutoff of 500 eV and the PAW files C_GW_new, H_GW and Mg. Its charge has a uniform background, and its forces no correction for that. Each run began with a rough one in PBEsol, from neutral atoms, whose mismatch in charge can set off a BRMIX warning there. The form and spin that it starts from were the lowest at this charge in HSE06, in a search of many sites, shapes and spins in our DFT code, on an earlier build, in which this charge is stable for some Fermi levels. That leaves out states whose carrier spreads into the host's bands. Such a search misses a lower form in about 4% of cases. r²SCAN relaxed that start, and moved the light atom (H#1) by ±0.02 Å along three axes. The other force constants began as the perfect supercell's in r²SCAN, with guessed springs for new bonds. Those that a local mode needs were then calculated, by further moves along it, until at least 95% of it lay along calculated moves. That analysis is by our own code. To compare methods, the screened hybrid HSE06 and the GGAs PBEsol and RPBE were each set to relax the defect in that cell, and to move it there along the highest of those modes, up to three (only the highest of a degenerate set), allowing for a small change in their shape. All keep that one lattice. Each method's own would change its values. A stretch's anharmonic levels solve Schrödinger's equation on r²SCAN's curve along that mode alone. That leaves out its coupling to bends, rotation and the neighbours' own motion, which matters most for H between two atoms or in a strong hydrogen bond. There is no dispersion term, spin–orbit coupling, temperature or zero-point expansion of the lattice.", "lab_check": "For modes of H, r²SCAN passed a check against 43 measured lines, mostly stretches, in Si, Ge, III–V and II–VI compounds and oxides. Taking the anharmonic fundamental where one is given, it was 3.3% off on average and 12% at worst, and its changes between defects in one host were 15% off, with the right sign in all 61 that were over 3%. Ten of those stretches have only a harmonic value, which was 5% too high on average. With the same anharmonic shifts, HSE06 was about 4% off (mostly too high), PBEsol 6% (mostly too low) and RPBE 3%. Over both H and heavier atoms, 45 isotope shifts were 4.6% off. Most of the measured lines were read in abstracts, reviews and tables, and no mode in a gap of the host's bands was among them.", "known_error": "In 95 defects in oxides, nitrides and other crystals with wide gaps, a cell of about twice this size changed local modes by 0.5% on average and 2.6% at most, but for one that relaxed otherwise. A 2×2×2 k-mesh changed those of about 120 defects by 0.2% on average and 3% at most. Harder PAW files at 950 eV changed 115 defects' modes by 0.5% on average and 7% at most. Moving every atom changed three defects' by at most 0.2%. A mode near a band's edge can count as local in one cell and not in another, and one can be missed if it's weakly localised, above all in a gap, or if it lies mostly on a displaced neighbour. Under 1,000 cm⁻¹ HSE06's values, which come from its forces, are now and then rough. ", "definitions": "A local mode here lies outside the perfect crystal's phonon bands (over 1% above their top, or in a gap and 2.5% clear of them), and has at least 30% of its kinetic energy on the light atoms and their neighbours. The defect's other atoms may have modes of their own, which are given apart, and only where they were calculated and lie over 2% above the bands. The point group is that of the atoms within about 3 Å of the defect, to 0.05 Å. Modes that it makes degenerate are given as one, at their mean, since the cell's shape and its k-points can split them, and can lower the point group too. Wavenumbers are harmonic unless they're called anharmonic, and are for each element's commonest isotope. Whether a mode shows in infrared absorption or Raman scattering isn't calculated. A light atom's force constants and own wavenumbers are with every other atom held, along its three principal axes, and aren't lines of a spectrum. Its quartiles are those of the wavenumbers among which its kinetic energy along that axis is shared once all atoms move. Inside the host's bands these are rough, since they rest mostly on the perfect crystal's force constants, and are no sharp lines. A small v is a vacancy.", "structure_in_r²SCAN": {"shape": "One Mg lies 0.87 Å from a 4-fold site of C, with 1 H at 1.58 Å and 10 C at 1.82 to 2.59 Å. One H lies between the sites, with 1 C at 1.02 Å. Those two atoms are 1.58 Å apart.", "point_group": "Cs, but within 0.15 Å of C3v", "atoms_Å": {"H#1": "0.000 0.000 0.000", "C#2": "0.559 -0.621 0.576", "Mg#3": "-0.952 0.855 -0.919", "C#4": "-1.504 -0.779 -1.501", "C#5": "-1.490 1.449 0.719", "C#6": "0.687 1.432 -1.474"}, "largest_force_left_eV/Å": 0.01}, "electrons_in_r²SCAN": {"net_spin_μB": 2, "moments_in_the_atoms'_spheres_μB": {"Mg#3": 0.11, "C#4": 0.34, "C#5": 0.32, "C#6": 0.27}, "least_gap_within_one_spin_at_the_k_point_eV": 0.93, "energies_of_other_net_spins_above_it_unrelaxed_eV": {"0 μB, with every electron paired (opposed spins weren't tried, and may lie lower)": 0.49, "4 μB": 4.6}}, "top_of_the_host's_phonon_bands_in_r²SCAN": "1349 cm⁻¹, from the force constants of a perfect cell of 216 sites.", "local_modes": [{"r²SCAN_wavenumber_cm⁻¹": 4116, "degeneracy": 1, "lies": "205% above the host's phonon bands", "motion": "It mainly stretches C#2–H#1.", "shares_of_its_kinetic_energy": {"H#1": 0.95, "C#2": 0.05}, "moves_for_a_longest_of_1": {"H#1": "-0.57 0.59 -0.57", "C#2": "0.04 -0.04 0.04"}, "changes_of_bonds_with_those_moves": {"H#1–C#2": 1.07, "H#1–Mg#3": -1.0}, "direction_of_H#1's_move": "1° from a ⟨111⟩ direction", "isotopes_in_r²SCAN": [{"change": "D in place of H at H#1", "wavenumber_cm⁻¹": 2987, "shift_cm⁻¹": -1128.8, "ratio_of_H's_to_D's": 1.378}, {"change": "¹³C in place of ¹²C at C#2", "wavenumber_cm⁻¹": 4108, "shift_cm⁻¹": -7.7}], "anharmonic_in_r²SCAN": {"fundamental_cm⁻¹": "not given, as the stretch pulls on the neighbours too hard for one coordinate to describe it, which makes its harmonic value rough too", "change_in_C#2–H#1_in_Å_and_energy_in_eV": ["-0.238 2.490", "-0.119 0.496", "0.000 0.000", "0.119 0.358", "0.238 1.290", "0.357 2.717"]}, "by_method_cm⁻¹": {"r²SCAN": 4116, "HSE06": 4128, "PBEsol": 3870, "RPBE": 4096, "r²SCAN on a shifted 2×2×2 k-mesh": 4126}, "methods'_range_as_%_of_their_mean": 6.4}], "light_atoms_in_r²SCAN": [{"atom": "H#1", "neighbours_Å": {"C#2": 1.015, "Mg#3": 1.576}, "angle_between_them_°": 175, "principal_axes": [{"axis": "-0.57 0.59 -0.57", "force_constant_eV/Å²": 59.8, "own_wavenumber_cm⁻¹": 4017, "quartiles_cm⁻¹": [4120, 4120, 4120]}, {"axis": "0.34 0.80 0.49", "force_constant_eV/Å²": 2.13, "own_wavenumber_cm⁻¹": 759, "quartiles_cm⁻¹": [440, 640, 900]}, {"axis": "0.75 0.08 -0.66", "force_constant_eV/Å²": 1.8, "own_wavenumber_cm⁻¹": 696, "quartiles_cm⁻¹": [310, 580, 840]}], "harmonic_zero_point_energy_saved_by_D_meV": 95}], "bonds_by_method_Å": {"H#1–C#2": {"r²SCAN": 1.015, "HSE06": 1.016, "PBEsol": 1.036, "RPBE": 1.018, "r²SCAN on a shifted 2×2×2 k-mesh": 1.014}}, "host_crystal": {"primitive_cell_Å": ["0.0000 1.7799 -1.7799", "-1.7799 -1.7799 0.0000", "0.0000 1.7799 1.7799"], "supercell_matrices": {"96 sites": [[2, 4, 4], [0, 4, 1], [-2, 0, 3]]}}, "run_times": ["r²SCAN relaxation, force constants and local modes, in VASP, in the small cell (97 atoms): 2,148 s on 16 vCPUs (Intel Xeon).", "HSE06 relaxation and displacements, in VASP, in the small cell (97 atoms): 1,542 s on 32 vCPUs (AMD EPYC).", "PBEsol relaxation and displacements, in VASP, in the small cell (97 atoms): 1,295 s on 16 vCPUs (AMD EPYC).", "RPBE relaxation and displacements, in VASP, in the small cell (97 atoms): 728 s on 16 vCPUs (AMD EPYC).", "r²SCAN relaxation and displacements, in VASP, in the small cell, on a 2×2×2 k-mesh (97 atoms): 1,705 s on 16 vCPUs (Intel Xeon).", "r²SCAN single point at another spin, in VASP, in the small cell, 2 runs (97 atoms): 87 to 163 s each on 16 vCPUs (AMD EPYC)."]}